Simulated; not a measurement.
{"material": "Fm-3m LiH(100) on F-43m ZnSe(100)", "family": "junctions of semiconductors and insulators", "design": {"substrate": "ZnSe", "film": "LiH", "fit": 1}, "method": "One abrupt interface between two stoichiometric slabs in vacuum, at 0 K, with the film strained to the substrate. Indices are on the axes of each space group's standard setting. Each crystal was relaxed beforehand in r²SCAN+rVV10 in VASP. The learned potential PET-MAD ranked its faces and endings, and with D3 chose the arrangement, and but for magnetic metals and some other magnets set the film's thinning and inner displacements and each slab's far face, which DFT holds as they are. r²SCAN+rVV10 in our DFT code (PAW, 480 eV, dipole correction) relaxed up to 6 Å on each side of the interface, and the same atoms of each slab alone, for up to three pairs of endings. The values are those of the pair with the highest work of separation less the cost of its two cuts, which is the potential's less what the bare slabs gain in DFT. Band edges are those of the unstrained bulk crystals in HSE06, plus any spin–orbit shift from r²SCAN in VASP, lined up by the atoms' potentials in each slab's middle, and followed to the interface along any field there.", "check_against_measurements": {"summary": "The valence offsets were compared with published measurements on 103 pairs, whatever face was measured, and the conduction offsets on 40, many of them derived from measured gaps. They were 0.91 and 0.93 eV off (root mean square). Half of the valence offsets were within 0.38 eV, but 19 missed by over 1 eV, and the worst by 3.9 eV. Sorted afterwards, those with a face that is said to be made neutral by a partly filled plane, or with a warning of a field, did no better than predicting no change, and those with a gap of over 6 eV were about 1.2 eV off. The work and the dipole are unchecked. About a fifth of the library was added after this comparison: most of its magnets, ordered alloys and semimetals, every crystal of over 24 atoms, and those with Pr, Nd or a noble gas.", "properties": {"valence offset": {"bar": "missed, with a mean error in a change of 0.92 eV, against a bar of 0.35 and 1.76 for predicting no change", "least_change_taken_as_resolved": "0.95 eV"}, "conduction offset": {"bar": "missed, with a mean error in a change of 0.70 eV, against a bar of 0.35 and 1.42 for predicting no change", "least_change_taken_as_resolved": "0.95 eV"}}}, "known_limit": "Our DFT code often warns that a k-mesh, which is shifted off Γ, lacks the crystal's symmetry. For 107 bulk crystals with that warning, the HSE06 gaps were within 0.1 eV of VASP's. Its effect on the slabs is untested.", "warnings": ["Nothing tests how far the two crystals would react in time, or whether this interface could be grown. Other faces, endings or oxygen contents can give very different values."], "caution": "Some of these results are doubtful; see the notes after them.", "substrate": {"formula": "ZnSe", "space_group": "F-43m", "lattice_lengths_A": [5.645, 5.645, 5.645], "face": "(100)", "cells_in_the_ending": 2, "outer_planes_before_relaxing": "Zn, Se₂ at 1.4 Å, Zn₂ at 2.8 Å", "on_the_relaxed_bare_face": "each element's outermost atom lies at a depth of 0.0 Å for Zn and 0.1 Å for Se", "hse06_gap_eV": 2.34, "r2scan_rvv10_gap_without_spin_orbit_coupling_eV": 1.87, "spin_orbit_coupling_included": true, "bare_ionisation_energy_eV": 5.85, "bare_electron_affinity_eV": 3.51}, "film": {"formula": "LiH", "space_group": "Fm-3m", "lattice_lengths_A": [3.991, 3.991, 3.991], "face": "(100)", "cells_in_the_ending": 1, "outer_planes_before_relaxing": "LiH, LiH at 2.0 Å", "on_the_relaxed_bare_face": "each element's outermost atom lies at a depth of 0.0 Å for H and 0.1 Å for Li", "note": "The lattice lengths are the unstrained crystal's, and the bare levels the strained film's.", "hse06_gap_eV": 3.96, "r2scan_rvv10_gap_without_spin_orbit_coupling_eV": 3.59, "spin_orbit_coupling_included": false, "bare_ionisation_energy_eV": 5.19, "bare_electron_affinity_eV": 1.23}, "fit": "4 cells of LiH(100) on 2 of ZnSe(100), with [01-1] along [001], in 31.9 Å² and 100 atoms; the film is strained by +0.0% and +0.0% in the plane and +0.1% along its normal", "values": {"valence_offset_eV": -0.77, "conduction_offset_eV": 0.85, "work_of_separation_J_per_m2": 0.61, "shortest_distance_across_A": 1.73, "interface_dipole_eV": -1.43, "alignment": "straddling (type I), with the lower conduction edge in ZnSe and the higher valence edge in ZnSe"}, "standard_errors": {}, "definitions": {"valence_offset_eV": "The film's valence edge less the substrate's.", "conduction_offset_eV": "The film's conduction edge less the substrate's.", "work_of_separation_J_per_m2": "The energy to part the interface into two relaxed slabs, with the film still strained.", "shortest_distance_across_A": "The shortest distance between an atom of the substrate and one of the film.", "interface_dipole_eV": "How far joining raises the film's levels against the substrate's, from where a common vacuum level puts them."}, "search": ["the learned potential PET-MAD, with D3's dispersion, relaxed 32 placings of 2 pairs of endings, and has a work of separation of 0.74 J/m² for this one", "ZnSe(100) is made neutral by a partly filled outer plane, and ends, before relaxing and in 2 cells of its face, in Zn, Se₂ at 1.4 Å, Zn₂ at 2.8 Å", "LiH ends, before relaxing and in one cell of its face, in LiH, LiH at 2.0 Å"], "other_endings": ["in the same DFT with ZnSe ending in Se, Zn₂ at 1.4 Å, Se₂ at 2.8 Å, which ranks 0.76 J/m² behind: valence offset +1.88 eV, conduction offset +3.50 eV, dipole −0.17 eV and work of separation 0.14 J/m², with a bare ionisation energy of 7.24 eV for ZnSe and Li–Se nearest across (its joined cell's furthest atom, of Zn, moved 0.53 Å; less sure, for charge in r²SCAN's own bands)"], "bonding": "shortest distance across 1.73 Å (H–Zn, the film's atom first); contacts within 1.17 times their covalent radii and 0.7 Å of both atoms' shortest: H–Zn 3.1 per nm² at 1.73 Å, Li–Se 6.3 per nm² at 2.68 Å", "structure": {"cell_A": [[3.991, 3.991, 0.0], [-3.991, 3.991, 0.0], [0.0, 0.0, 50.4]], "symbols": "Zn Se Se Zn Zn Se Se Zn Zn Se Se Zn Zn Se Se Zn Zn Se Se Zn Zn Se Se Zn Zn Se Se Zn Li H Li H Li H Li H Li H Li H Li H Li H Li H Li H Li H Li H Li H Li H Li H Li H Li H Li H Li H Li H Li H Li H Li H Li H Li H Li H Li H Li H Li H Li H Li H Li H Li H Li H Li H Li H", "substrate_atoms": 28, "positions_from_the_learned_potential_A": [[1.99, 2.0, 7.29], [-0.25, 2.0, 7.41], [0.24, 5.99, 7.4], [3.99, 3.99, 8.87], [-0.0, 3.99, 8.87], [1.99, 3.98, 10.3], [-2.0, 4.0, 10.3], [2.0, 2.0, 11.71], [2.0, 5.99, 11.71], [-0.0, 2.0, 13.12], [-0.0, 5.99, 13.12], [0.0, 0.0, 14.53], [0.0, 3.99, 14.53], [2.0, 3.99, 15.95], [-2.0, 3.99, 15.95], [2.0, 2.0, 17.36], [-2.0, 2.0, 17.36], [0.0, 2.0, 18.77], [0.0, 5.99, 18.77], [-3.98, 3.99, 20.17], [0.01, 3.99, 20.16], [1.99, 3.99, 21.59], [-1.97, 3.99, 21.59], [-1.98, 5.98, 22.98], [-1.98, 2.0, 22.99], [0.01, 1.8, 24.43], [0.01, 6.18, 24.43], [0.03, 3.99, 25.19], [-1.93, 3.99, 43.05], [0.07, 3.99, 43.11], [0.06, 3.99, 41.13], [-1.93, 3.99, 41.13], [2.06, 3.99, 39.15], [0.06, 3.99, 39.15], [0.06, 3.99, 37.15], [0.06, 5.98, 37.15], [-1.93, 3.99, 35.15], [0.06, 3.99, 35.15], [0.06, 3.99, 33.15], [0.06, 1.99, 33.15], [-1.94, 3.99, 31.19], [0.06, 3.99, 31.2], [0.06, 3.99, 29.28], [-1.91, 3.99, 29.22], [-2.04, 3.99, 27.29], [0.06, 3.99, 26.93], [0.07, 5.98, 43.05], [-1.93, 1.99, 43.11], [-1.93, 1.99, 41.13], [0.07, 5.99, 41.13], [0.06, 1.99, 39.15], [-1.93, 1.99, 39.15], [-1.93, 1.99, 37.15], [-1.93, 3.99, 37.15], [0.06, 5.98, 35.15], [-1.93, 1.99, 35.15], [-1.93, 1.99, 33.15], [2.06, 3.99, 33.15], [0.06, 5.98, 31.18], [-1.93, 1.99, 31.19], [-1.93, 1.99, 29.18], [0.06, 5.95, 29.22], [0.06, 6.1, 27.07], [-1.94, 2.0, 27.28], [0.07, 1.99, 43.05], [-1.93, 5.98, 43.11], [-1.93, 5.98, 41.13], [0.07, 1.99, 41.13], [0.06, 5.98, 39.15], [-1.93, 5.98, 39.15], [-1.93, 5.98, 37.15], [2.06, 3.99, 37.15], [0.06, 1.99, 35.15], [-1.93, 5.98, 35.15], [-1.93, 5.98, 33.15], [-1.93, 3.99, 33.15], [0.06, 1.99, 31.18], [-1.93, 5.98, 31.19], [-1.94, 5.99, 29.18], [0.06, 2.02, 29.22], [0.06, 1.88, 27.07], [-1.93, 5.98, 27.28], [2.06, 3.99, 43.05], [-3.92, 3.99, 43.11], [-3.93, 3.99, 41.13], [2.06, 3.99, 41.13], [-1.93, 3.99, 39.15], [-3.93, 3.99, 39.15], [-3.93, 3.99, 37.15], [0.06, 1.99, 37.15], [2.06, 3.99, 35.15], [-3.93, 3.99, 35.15], [-3.93, 3.99, 33.15], [0.06, 5.98, 33.15], [2.06, 3.99, 31.19], [-3.93, 3.99, 31.19], [-3.93, 3.99, 29.23], [2.03, 3.99, 29.21], [2.16, 3.99, 27.27], [-3.93, 3.99, 27.38]], "relaxed_positions_A": [[1.99, 2.0, 7.29], [-0.25, 2.0, 7.41], [0.24, 5.99, 7.4], [3.99, 3.99, 8.87], [-0.0, 3.99, 8.87], [1.99, 3.98, 10.3], [-2.0, 4.0, 10.3], [2.0, 2.0, 11.71], [2.0, 5.99, 11.71], [0.0, 2.0, 13.12], [0.0, 5.99, 13.12], [0.0, 0.0, 14.53], [0.0, 3.99, 14.53], [2.0, 3.99, 15.95], [-2.0, 3.99, 15.95], [2.0, 2.0, 17.36], [-2.0, 2.0, 17.36], [0.0, 2.0, 18.77], [0.0, 5.99, 18.77], [-3.99, 3.99, 20.18], [0.01, 3.99, 20.16], [1.99, 3.99, 21.57], [-1.98, 3.99, 21.57], [-1.99, 5.98, 22.98], [-1.99, 2.0, 22.98], [0.01, 1.8, 24.41], [0.01, 6.18, 24.41], [0.03, 3.99, 25.17], [-1.94, 3.99, 43.14], [0.06, 3.99, 43.2], [0.06, 3.99, 41.22], [-1.94, 3.99, 41.21], [2.05, 3.99, 39.23], [0.06, 3.99, 39.23], [0.06, 3.99, 37.24], [0.06, 5.98, 37.24], [-1.94, 3.99, 35.24], [0.06, 3.99, 35.24], [0.06, 3.99, 33.24], [0.06, 1.99, 33.24], [-1.94, 3.99, 31.24], [0.06, 3.99, 31.25], [0.05, 3.99, 29.32], [-1.92, 3.99, 29.24], [-2.06, 3.99, 27.3], [0.05, 3.99, 26.9], [0.06, 5.98, 43.14], [-1.94, 1.99, 43.2], [-1.94, 1.99, 41.22], [0.06, 5.99, 41.21], [0.06, 1.99, 39.23], [-1.94, 1.99, 39.23], [-1.94, 1.99, 37.24], [-1.94, 3.99, 37.24], [0.06, 5.98, 35.24], [-1.94, 1.99, 35.24], [-1.94, 1.99, 33.24], [2.05, 3.99, 33.24], [0.06, 5.99, 31.23], [-1.94, 1.99, 31.24], [-1.94, 1.99, 29.21], [0.05, 5.96, 29.24], [0.05, 6.1, 27.09], [-1.95, 1.99, 27.28], [0.06, 1.99, 43.14], [-1.94, 5.98, 43.2], [-1.94, 5.99, 41.22], [0.06, 1.99, 41.21], [0.06, 5.98, 39.23], [-1.94, 5.98, 39.23], [-1.94, 5.98, 37.24], [2.05, 3.99, 37.24], [0.06, 1.99, 35.24], [-1.94, 5.98, 35.24], [-1.94, 5.98, 33.24], [-1.94, 3.99, 33.24], [0.06, 1.99, 31.23], [-1.94, 5.98, 31.24], [-1.94, 5.99, 29.21], [0.05, 2.02, 29.24], [0.05, 1.88, 27.09], [-1.95, 5.98, 27.28], [2.05, 3.99, 43.14], [-3.93, 3.99, 43.2], [-3.93, 3.99, 41.22], [2.05, 3.99, 41.21], [-1.94, 3.99, 39.23], [-3.94, 3.99, 39.23], [-3.94, 3.99, 37.24], [0.06, 1.99, 37.24], [2.05, 3.99, 35.24], [-3.94, 3.99, 35.24], [-3.94, 3.99, 33.24], [0.06, 5.98, 33.24], [2.05, 3.99, 31.24], [-3.94, 3.99, 31.24], [-3.94, 3.99, 29.26], [2.02, 3.99, 29.23], [2.16, 3.99, 27.29], [-3.94, 3.99, 27.39]], "largest_force_eV_per_A": 0.026}, "notes_on_the_results": {"warnings": ["ZnSe's bare levels, and so the dipole, are those of its partly filled plane, and may be far from a real surface's. So may the line-up, where the crystals hardly bond.", "Alone, the slab of ZnSe has rearranged, moving an atom of Zn by 1.2 Å, much as in the joined cell. Its bare levels are that slab's, and the work is measured against it."]}, "run_times": ["structure search with the learned potential PET-MAD and D3 (100 atoms): 174 s on 16 vCPUs (AMD EPYC).", "r²SCAN+rVV10 potentials and edges of a bulk crystal in our DFT code, 2 runs (2 atoms): 5 s each on 16 vCPUs (AMD EPYC, Intel Xeon).", "HSE06 band edges of a bulk crystal in our DFT code, 2 runs (2 atoms): 6 s each on 16 vCPUs (AMD EPYC, Intel Xeon).", "r²SCAN+rVV10 relaxation of a slab in our DFT code, 5 runs (28 to 100 atoms): 18 to 586 s each on 16 vCPUs (AMD EPYC, Intel Xeon).", "r²SCAN+rVV10 single point of a slab in our DFT code, 5 runs (28 to 100 atoms): 14 to 171 s each on 16 vCPUs (AMD EPYC, Intel Xeon)."]}